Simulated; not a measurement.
{"formula": "Fr2SiTe4", "space_group": "C2/m", "property": "electric field gradients and quadrupole couplings", "method": {"name": "r²SCAN+rVV10", "program": "dft", "known_error": "In our tests on 74 crystals, 83 quadrupole couplings of various elements lay typically 10% from the measured ones, and within 25% four times in five, though small ones can be far off."}, "notes": ["The gradients are for atoms at rest. Vzz is the tensor's principal value of largest size. A site's number counts its element's sites in the structure's order.", "Spin–orbit coupling is left out, which can move the gradients at and beside Te. In our tests it moved some heavy elements' by next to nothing, and Bi's in Bi₂Se₃ by over half.", "We haven't compared a gradient at Fr1 and Fr2 with measurement, so the known error doesn't cover it.", "The remaining notes are on the crystal's structure and ground state.", "Nearly all the compounds of Fr from which the hull is built are copies of like elements' compounds, so a missing competing phase is likelier than usual.", "The gap in r²SCAN+rVV10 is typically 20 to 30% too narrow, by our tests.", "With spin–orbit coupling a gap in r²SCAN+rVV10 is usually too narrow, so it needn't be nearer the real one than the gap without."], "caution": "Some of these results are doubtful; see the notes after them.", "values": {"sites": {"Fr1": {"Vzz_1e21_V_per_m2": 6.25, "asymmetry": 0.21, "Vzz_axis": "at 88° to its shortest bond (to Te)"}, "Fr2": {"Vzz_1e21_V_per_m2": 5.85, "asymmetry": 0.47, "Vzz_axis": "at 44° to its shortest bond (to Te)"}, "Si": {"Vzz_1e21_V_per_m2": -2.33, "asymmetry": 0.2}, "Te1": {"Vzz_1e21_V_per_m2": 48.1, "asymmetry": 0.08}, "Te2": {"Vzz_1e21_V_per_m2": 54.8, "asymmetry": 0.03}, "Te3": {"Vzz_1e21_V_per_m2": -67.5, "asymmetry": 0.87}}}, "structure": {"cell": {"a": 16.526, "b": 8.182, "c": 10.827, "beta": 121.91}, "sites": [["Fr", "4i", 0.0929, 0, 0.3582], ["Fr", "4i", 0.3445, 0, 0.2219], ["Si", "4i", 0.3424, 0, 0.8003], ["Te", "4i", 0.1834, 0, 0.7718], ["Te", "4i", 0.3726, 0, 0.6023], ["Te", "8j", 0.094, 0.2496, 0.0363]], "relaxed_in": "r²SCAN+rVV10", "starting_structure": "a guess, made by putting other elements into another crystal's structure, with its cell estimated from like compounds, by learned potentials and a fit to DFT's volumes"}, "ground_state": {"method": "r²SCAN+rVV10", "program": "dft", "energy_above_hull_meV_per_atom": 0, "magnetic_order": "none"}, "notes_on_the_results": {"notes": ["Where the asymmetry is near 1, Vzz's sign and axis say little."]}, "run_times": {"this_property": ["r²SCAN+rVV10 single point with electric field gradients (14 atoms, 72 k-points): 28 s on 16 vCPUs (Intel Xeon)."]}}